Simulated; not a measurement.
{"formula": "Y2CuS4", "space_group": "P2_1/c", "property": "effective masses", "method": {"name": "r²SCAN without spin–orbit coupling or phonons, as the bare bands' conductivity masses, averaged over each edge's carriers at 300 K", "program": "The DFT code and BoltzTraP2 26.3.1", "known_error": "In our tests against HSE06 with spin–orbit coupling, r²SCAN's mean masses were 8% off for the electrons of 12 semiconductors and 13% off for the holes of nine, which were mostly too light."}, "notes": ["A carrier's mass is the harmonic mean over directions.", "The distance to the next band is the least at one k-point, among the states within 0.1 eV of the edge.", "Coordinates of k are in the reciprocal axes of the conventional cell.", "The remaining notes are on the crystal's structure and ground state.", "r²SCAN puts Cu's and Ag's filled d levels too high, so such a compound's gap is typically 0.6 to 1.1 eV too narrow, and can close."], "caution": "The crystal's structure or ground state is in some doubt; see the notes after the results.", "structure": {"cell": {"a": 7.491, "b": 7.119, "c": 10.806, "beta": 105.92}, "sites": [["Y", "4e", 0.043, 0.1312, 0.3271], ["Y", "4e", 0.4335, 0.1891, 0.133], ["Cu", "4e", 0.2104, 0.6636, 0.5021], ["S", "4e", 0.0623, 0.2025, 0.5933], ["S", "4e", 0.2578, 0.6122, 0.7147], ["S", "4e", 0.2921, 0.0654, 0.8819], ["S", "4e", 0.3775, 0.5381, 0.0244]], "relaxed_in": "r²SCAN", "starting_structure": "a guess, made by putting other elements into another crystal's structure, and relaxing or resizing it with learned potentials"}, "values": {"electron_mass_mₑ": 2.0, "electron_masses_by_direction_mₑ": {"along b": 1.5, "at 17° from a": 1.6, "at 17° from the normal to the ab plane": 5.9}, "electron_density_of_states_mass_mₑ": 3.3, "effective_density_of_conduction_states_at_300_K_per_cm3": 1.5e+20, "conduction_bottom_at": "near k = (0.43, 0, −0.43)", "distance_to_the_next_conduction_band_eV": 0.0, "hole_mass_mₑ": 2.5, "hole_masses_by_direction_mₑ": {"along b": 2.0, "at 10° from the normal to the ab plane": 2.1, "at 10° from a": 3.9}, "hole_density_of_states_mass_mₑ": 3.8, "effective_density_of_valence_states_at_300_K_per_cm3": 1.9e+20, "valence_top_at": "near k = (0.27, 0, −0.06)", "distance_to_the_next_valence_band_eV": 0.0}, "ground_state": {"method": "r²SCAN", "program": "dft", "energy_above_hull_meV_per_atom": 60, "magnetic_order": "none"}, "notes_on_the_results": {"notes": ["The remaining notes are on the crystal's structure and ground state.", "The crystal's relaxation moved far from the starting structure."]}, "run_times": {"this_property": ["r²SCAN single point with band energies, 6 runs (28 atoms, 18 k-points): from 15 s (bands at 32 k-points) to 77 s (bands at 320 k-points) on 16 vCPUs (AMD EPYC), summing to 5.4 min.", "r²SCAN single point with band energies (28 atoms, 18 k-points, bands at 2 k-points): 18 s on 4 vCPUs (AMD EPYC).", "BoltzTraP2, band interpolation and Boltzmann transport (28 atoms, 9 bands, 724 irreducible k-points): 15 s on 4 vCPUs (AMD EPYC).", "Together these used 88 vCPU-minutes."]}}